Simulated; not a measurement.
{"property": "nucleation of a metal on a surface: a small cluster, flat against heaped", "metal": "Sn", "atoms": 3, "substrate": "bare tetragonal W₂N(001), of the β-Mo₂N type", "series": ["Sn clusters on bare tetragonal W₂N(001), of the β-Mo₂N type, by the number of atoms", "Clusters of 3 atoms on bare tetragonal W₂N(001), of the β-Mo₂N type, by the metal", "Clusters of 3 Sn atoms, by the substrate"], "slab": "The slab was cut from the bulk crystal, with 4 atomic layers. The lowest 2 are held at the bulk's places. Its cell has 96 atoms. This ordered crystal is a model of the cubic phase, whose N atoms are disordered. So a structure in which the slab's atoms have moved far can count some of that gain as binding.", "method": "Plane-wave PAW DFT, with a dipole correction, a 3×3 k-mesh and 0.15 eV of Gaussian smearing, from which the energies are extrapolated to none. PBEsol (cutoff 510 eV) chose the structures. r²SCAN+rVV10 (510 eV) and RPBE (510 eV) relaxed those again wherever they give a value, with no wider search. All are on r²SCAN+rVV10's lattice. In the DFT code each final energy had a search for lower electronic states with collinear spins, which doesn't try every magnetic order. There is no spin–orbit, zero-point or thermal term, and no vibrations were calculated. The free atom is in each method's lowest state, which needn't be the real atom's.", "search": "The learned potentials PET-MAD-S v1.6.0 and PET-OMat-S v1.0.0 (with D3) and a third one relaxed 370 random, grown and altered starts, and any that split or came within 4.3 Å of its periodic image was dropped. PBEsol at 450 eV on a 2×2 k-mesh shifted off Γ began to relax 10 of their low structures, and went on with 5, of which 3 had the full settings. A potential also chose some of the relaxations' steps, but every structure here ends on DFT's own forces (at most 0.06 eV/Å, or 0.08 in the other relaxed methods).", "definitions": "A cluster is heaped if an atom sits on top of others, or stands over 1.2 Å above one and clearly further from the slab, so an upright one counts. Any other is called flat, and can be tilted, puckered or even three-dimensional. Either may be a saddle. One under which a bond of the slab has parted counts apart, as reacted. Reactions, alloying and defects weren't searched for. But for their difference, the energies are of the lower of flat and heaped, and a positive binding is a gain.", "known_errors": "This method missed our own marks against measurements. In r²SCAN+rVV10, dimers' binding on metals had a median error of 47% (0.09 eV; always guessing the measured median gives 34%), too strong in 6 of 14, with the right sign in 10 of 11 changes over 0.1 eV. Lone atoms' binding, nearly all on metals, had a median error of 26% (0.53 eV; always guessing the measured median gives 15%), too strong in 21 of 26, with the right sign in 48 of 62 changes over 0.1 eV. Whether the flat cluster of six is the lower gave the observed wetting in 50 of 59 pairs, and wrongly said 'wets' in 9 and 'does not wet' in 0, while guessing that metals alone are wetted gets 50. No nitride, silica or passivated face was among these. A search of twice the effort from another seed, on 25 random pairs of this sort, ended over 0.1 eV lower for 8 of 129 structures and as much higher for 1 (by at most 1.2 eV, or 11% of that one's binding against free atoms). It found 6 forms that the first hadn't, and missed 3. With a denser mesh (and a metal one layer thicker) or a wider sheet, the binding per atom of 12 clusters of four against free atoms moved by at most 0.09 eV (2%). Heaped less flat moved by at most 0.11 eV (10% of its mean size), but for one case whose new search missed the lowest heap, by 2.0 eV.", "doubts": ["Some of these results are doubtful; see the notes after them."], "note": "Its heaped form is an upright chain, and not a compact mound.", "energies_eV": {"heaped less flat, for the whole cluster (positive if flat is lower)": {"PBEsol": 6.0, "r²SCAN+rVV10": 6.13, "RPBE": 4.78}, "binding per atom, against lone adatoms": {"PBEsol": -0.33, "r²SCAN+rVV10": -0.35, "RPBE": -0.27}, "binding of the last atom, against a lone adatom": {"PBEsol": 0.05, "r²SCAN+rVV10": 0.01, "RPBE": 0.09}, "binding per atom, against free atoms": {"PBEsol": 4.65, "r²SCAN+rVV10": 4.59, "RPBE": 3.65}}, "agreement_on_the_sign": {"heaped less flat, for the whole cluster (positive if flat is lower)": "all 3 methods agree", "binding per atom, against lone adatoms": "all 3 methods agree"}, "structures_in_PBEsol": {"surface_cell_ang": [[12.1, 0.0], [0.0, 12.1]], "flat": {"shape": "planar", "raised_atoms": 0, "distances_between_neighbours_ang": [3.11, 3.11], "each_atom's_nearest_in_the_slab_ang": ["W 2.86, W 2.87, W 2.93, W 3.00", "W 2.86, W 2.87, W 2.93, W 3.00", "N 2.48"], "heights_over_the_clean_slab's_highest_atom_but_H_ang": [1.73, 1.73, 2.11], "largest_move_of_a_slab_atom_but_H_ang": 0.37, "bader_charge_e": 0.01, "atoms'_Hirshfeld_moments_muB": [0.0, 0.0, 0.0], "moment_of_the_cell_muB": 0.0, "work_function_eV": 4.28, "binding_within_the_cluster_lifted_off_and_frozen_eV": 4.97, "binding_of_that_frozen_cluster_to_the_slab_eV": 8.97, "distance_to_its_periodic_image_ang": 9.0, "atoms_from_its_middle_ang": ["Sn -0.91 -2.00 -0.13", "Sn 2.00 0.91 -0.13", "Sn -1.09 1.09 0.25"], "nearest_slab_atoms_ang": ["N -0.95 0.95 -2.22", "W 3.53 -0.50 -2.08", "W 0.50 -3.53 -2.08", "W -2.56 -0.68 -2.07", "W 0.68 2.56 -2.07", "W 0.54 -0.54 -2.22", "W 3.58 2.44 -2.16", "W -2.44 -3.58 -2.16", "W -2.43 2.43 -2.20"]}, "heaped": {"shape": "a line", "raised_atoms": 2, "distances_between_neighbours_ang": [2.64, 2.78], "each_atom's_nearest_in_the_slab_ang": ["N 7.81", "N 5.18", "N 2.40"], "heights_over_the_clean_slab's_highest_atom_but_H_ang": [7.33, 4.71, 1.93], "largest_move_of_a_slab_atom_but_H_ang": 0.47, "bader_charge_e": -0.11, "atoms'_Hirshfeld_moments_muB": [0.6, 0.4, 0.0], "moment_of_the_cell_muB": 1.0, "work_function_eV": 4.26, "binding_within_the_cluster_lifted_off_and_frozen_eV": 5.58, "binding_of_that_frozen_cluster_to_the_slab_eV": 2.36, "distance_to_its_periodic_image_ang": 12.1, "atoms_from_its_middle_ang": ["Sn 0.09 -0.24 2.67", "Sn -0.02 0.06 0.05", "Sn -0.06 0.17 -2.73"], "nearest_slab_atoms_ang": ["N -0.06 0.16 -5.12", "W 1.50 1.72 -4.86", "W -1.61 -1.39 -4.86", "W -1.54 1.65 -5.01", "W 1.42 -1.32 -5.01"]}}, "lone_adatom": {"binding_against_the_free_atom_eV": {"PBEsol": 4.97, "r²SCAN+rVV10": 4.95, "RPBE": 3.92}, "in_PBEsol": {"each_atom's_nearest_in_the_slab_ang": ["W 2.82, W 2.82, W 2.88, W 2.88"], "heights_over_the_clean_slab's_highest_atom_but_H_ang": [1.64], "largest_move_of_a_slab_atom_but_H_ang": 0.08, "bader_charge_e": -0.13, "atoms'_Hirshfeld_moments_muB": [0.0], "moment_of_the_cell_muB": 0.0, "work_function_eV": 4.19}}, "free_atom's_unpaired_electrons": {"PBEsol": 2.0, "r²SCAN+rVV10": 2.0, "RPBE": 2.0}, "clean_slab_in_PBEsol": {"work_function_eV": 4.0}, "other_runs": "Those of the lone adatom, the clean slab and the other references are in this pair's record of two atoms, and each smaller cluster's in its own.", "notes_on_the_results": {"doubts": ["The program questioned the state or energy of the heaped cluster in PBEsol (density_in_vacuum), the heaped cluster in r²SCAN+rVV10 (density_in_vacuum), the heaped cluster in RPBE (density_in_vacuum) and the free atom in PBEsol (fractionally_occupied_shell).", "The clean slab is magnetic in r²SCAN+rVV10, which may be an artefact, and the energies there include whatever of that magnetism the metal quenches."]}, "run_times": ["relaxations with a learned potential, and not DFT, 3 runs (99 atoms): 1 to 8 s each on one shared H100.", "search for a cluster's structures on the learned potential PET-MAD-S v1.6.0 (99 atoms): 741 s on 8 vCPUs (AMD EPYC).", "search for a cluster's structures on the learned potential PET-OMat-S v1.0.0 (99 atoms): 461 s on 8 vCPUs (AMD EPYC).", "PBEsol points of a first look at a cluster, in the DFT code, 5 runs (99 atoms): 88 to 141 s each on 8 vCPUs (AMD EPYC 9755, Intel Xeon).", "PBEsol points of a first look at a cluster (first steps chosen on PET-MAD-S v1.6.0, corrected to them), in the DFT code, 3 runs (99 atoms): 103 to 140 s each on 8 vCPUs (Intel Xeon).", "PBEsol points of a first look at a cluster (first steps chosen on PET-OMat-S v1.0.0, corrected to them), in the DFT code, 2 runs (99 atoms): 98 to 114 s each on 8 vCPUs (AMD EPYC, AMD EPYC 9755).", "PBEsol points that relax a cluster (first steps chosen on PET-MAD-S v1.6.0, corrected to them), in the DFT code (99 atoms): 275 s on 8 vCPUs (Intel Xeon).", "PBEsol points that relax a cluster (first steps chosen on PET-OMat-S v1.0.0, corrected to them), in the DFT code, 2 runs (99 atoms): 144 to 505 s each on 8 vCPUs (Intel Xeon).", "PBEsol points that relax a cluster, with the search for lower states (first steps chosen on PET-MAD-S v1.6.0, corrected to them), in the DFT code (99 atoms): 609 s on 32 vCPUs (AMD EPYC 9755).", "PBEsol points that relax a cluster, with the search for lower states (first steps chosen on PET-OMat-S v1.0.0, corrected to them), in the DFT code (99 atoms): 327 s on 32 vCPUs (AMD EPYC).", "PBEsol points that relax a cluster, with the search for lower states, in the DFT code (99 atoms): 2,203 s on 32 vCPUs (AMD EPYC 9755).", "r²SCAN+rVV10 points that relax a cluster, with the search for lower states (first steps chosen on PET-MAD-S v1.6.0, corrected to them), in the DFT code (99 atoms): 1,969 s on 32 vCPUs (AMD EPYC).", "RPBE points that relax a cluster, with the search for lower states (first steps chosen on PET-MAD-S v1.6.0, corrected to them), in the DFT code (99 atoms): 675 s on 32 vCPUs (Intel Xeon).", "PBEsol single points of a cluster lifted off its slab, with the search for lower states, in the DFT code, 2 runs (3 atoms): 42 to 49 s each on 8 vCPUs (Intel Xeon).", "r²SCAN+rVV10 points that relax a cluster, with the search for lower states, in the DFT code (99 atoms): 5,067 s on 32 vCPUs (Intel Xeon).", "RPBE points that relax a cluster, with the search for lower states, in the DFT code (99 atoms): 668 s on 32 vCPUs (Intel Xeon)."]}